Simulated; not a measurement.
{"title": "Ordered monolayers of R–C≡CH (R = dodecyl) on bare Ru(0001)", "method": "Plane-wave PAW DFT in VASP 6.6.1, at 0 K with no vibrations. rev-vdW-DF2 relaxed the structures, and r²SCAN+rVV10, optB88-vdW and BEEF-vdW are single points on those. The three vdW-DFs use VASP's recommended PAW datasets at 500 eV, and r²SCAN+rVV10 harder ones at 600 eV. The single points have real-space projectors, a dipole correction and on a metal a finer mesh of k-points than the relaxations. Smearing is Gaussian, of 0.15 eV on a metal and otherwise 0.03, and energies are extrapolated to none. At each density, rigid molecules with extended chains were packed from random starts, the learned potential PET-MAD-S with D3 relaxed and varied the best of those, and DFT relaxed the lowest few. The free molecule is the lowest of up to four conformers, with its chain extended.", "known_errors": "This kind of calculation missed our marks against measured monolayers, each of which was compared at its measured density, or else at the one with the lowest energy per molecule. For 33 layers the change of work function was off by 0.5 to 0.6 eV (69 to 87%, by the functional), mostly too negative, which is about as poor as guessing one value. Only 8 of those were measured from a clean face, and there rev-vdW-DF2 was off by 0.4 eV (56%). The tilts of 22 were off by 23° (109%), mostly too large. The thicknesses of 13 were off by 18%, and the densities of 18 by 19%, both mostly too small. The energies are unchecked. A second, harder search of 55 random layers found a packing over 0.1 eV lower for 3 of them, by up to 0.3 eV (16%). It moved their changes of work function, which depend strongly on the packing, by about 0.14 eV (12%) on average, and by up to 1.6 eV. Finer k-points moved 16 layers' energies by at most 0.02 eV (0.3% on average). The layer is a perfect crystal with at most three molecules in its cell, on a flat face. So small a cell can space the heads unevenly, which overstates a layer's crowding. A real layer has disordered chains, domains and pinholes, and may rebuild the face, as thiolates do on Cu, Ag and Au by binding adatoms. The search started from the stated form of the head, with acidic protons free to move, so another form may be lower. No barrier to forming the layer, or to its falling apart, was calculated. The energies leave out the entropy that a gas loses on binding, and any solvent, so they don't by themselves say which density forms. ", "face": {"name": "bare Ru(0001)", "made": "The slab was cut from the bulk crystal, with 4 atomic layers. The lowest 2 are held at the bulk's places. It keeps the lattice constants of r²SCAN+rVV10, and was relaxed again in each layer's own cell."}, "molecule": {"formula": "C₁₄H₂₆", "smiles": "C#CCCCCCCCCCCCC", "R": "dodecyl"}, "equation": "R–C≡CH → RCC* + ½ H₂", "notation": "* marks what is on the face, and a negative energy is downhill from the clean face and the gas. A tilt is from the face's normal, and the thickness runs from the clean face's highest atom to each molecule's highest, both other than H, and is averaged over the cell's molecules. The change of work function is that of the vacuum level over the face, against that under the slab.", "layers": [{"molecules_per_nm²": 5.29, "area_per_molecule_Å²": 18.9, "molecules_in_the_cell": 1, "k_points": "10×10", "energy_of_the_equation_per_molecule_eV": {"rev-vdW-DF2": -3.37, "r²SCAN+rVV10": -3.54, "optB88-vdW": -3.54, "BEEF-vdW": -2.77}, "energy_per_area_in_rev-vdW-DF2_eV_per_nm²": -17.8, "change_of_work_function_eV": {"rev-vdW-DF2": -1.54, "r²SCAN+rVV10": -1.52, "optB88-vdW": -1.48, "BEEF-vdW": -1.35}, "work_function_of_the_clean_slab_eV": {"rev-vdW-DF2": 5.35, "r²SCAN+rVV10": 5.16, "optB88-vdW": 5.31, "BEEF-vdW": 5.23}, "tilt_of_each_tail_degrees": [4], "thickness_Å": 17.0, "gauche_bonds_within_the_cell's_tails": 0, "each_molecule's_bonds_to_the_face_Å": ["C–Ru 1.98, C–Ru 2.05, C–Ru 2.05, C–Ru 2.25, C–Ru 2.25, C–Ru 2.30"], "packings_relaxed_with_the_potential": 50, "DFT's_other_packings_above_it_eV_per_molecule": [0.04, 0.05]}, {"molecules_per_nm²": 4.54, "area_per_molecule_Å²": 22.0, "molecules_in_the_cell": 2, "k_points": "5×9", "energy_of_the_equation_per_molecule_eV": {"rev-vdW-DF2": -3.43, "r²SCAN+rVV10": -3.62, "optB88-vdW": -3.61, "BEEF-vdW": -2.71}, "energy_per_area_in_rev-vdW-DF2_eV_per_nm²": -15.6, "change_of_work_function_eV": {"rev-vdW-DF2": -1.42, "r²SCAN+rVV10": -1.42, "optB88-vdW": -1.38, "BEEF-vdW": -1.25}, "work_function_of_the_clean_slab_eV": {"rev-vdW-DF2": 5.34, "r²SCAN+rVV10": 5.16, "optB88-vdW": 5.32, "BEEF-vdW": 5.23}, "tilt_of_each_tail_degrees": [37, 34], "thickness_Å": 14.3, "gauche_bonds_within_the_cell's_tails": 0, "each_molecule's_bonds_to_the_face_Å": ["C–Ru 1.94, C–Ru 2.12, C–Ru 2.15, C–Ru 2.18, C–Ru 2.27, C–Ru 2.60", "C–Ru 1.98, C–Ru 2.07, C–Ru 2.08, C–Ru 2.21, C–Ru 2.22, C–Ru 2.41"], "packings_relaxed_with_the_potential": 80, "DFT's_other_packings_above_it_eV_per_molecule": [0.17, 0.2]}, {"molecules_per_nm²": 3.97, "area_per_molecule_Å²": 25.2, "molecules_in_the_cell": 1, "k_points": "9×9", "energy_of_the_equation_per_molecule_eV": {"rev-vdW-DF2": -3.54, "r²SCAN+rVV10": -3.77, "optB88-vdW": -3.72, "BEEF-vdW": -2.76}, "energy_per_area_in_rev-vdW-DF2_eV_per_nm²": -14.0, "change_of_work_function_eV": {"rev-vdW-DF2": -1.28, "r²SCAN+rVV10": -1.28, "optB88-vdW": -1.24, "BEEF-vdW": -1.13}, "work_function_of_the_clean_slab_eV": {"rev-vdW-DF2": 5.35, "r²SCAN+rVV10": 5.16, "optB88-vdW": 5.32, "BEEF-vdW": 5.23}, "tilt_of_each_tail_degrees": [47], "thickness_Å": 12.4, "gauche_bonds_within_the_cell's_tails": 0, "each_molecule's_bonds_to_the_face_Å": ["C–Ru 1.96, C–Ru 2.11, C–Ru 2.13, C–Ru 2.19, C–Ru 2.23, C–Ru 2.43"], "packings_relaxed_with_the_potential": 61, "DFT's_other_packings_above_it_eV_per_molecule": [0.01, 0.05]}], "between_the_densities": {"molecules_per_nm²_with_the_lowest_energy_per_molecule": {"rev-vdW-DF2": 3.97, "r²SCAN+rVV10": 3.97, "optB88-vdW": 3.97, "BEEF-vdW": 5.29}, "one_density_is_within_0.05_eV_of_the_lowest_in_every_method": true, "energy_of_each_added_molecule_eV": {"from 3.97 to 4.54 per nm²": {"rev-vdW-DF2": -2.7, "r²SCAN+rVV10": -2.6, "optB88-vdW": -2.8, "BEEF-vdW": -2.4}, "from 4.54 to 5.29 per nm²": {"rev-vdW-DF2": -3.0, "r²SCAN+rVV10": -3.1, "optB88-vdW": -3.1, "BEEF-vdW": -3.1}}, "note": "An added molecule's energy is a small difference between two layers, which magnifies their errors several times."}, "structure_of_one_layer": {"molecules_per_nm²": 4.54, "cell_Å": [[-9.44, 2.336, 0.0], [0.0, -4.671, 0.0], [0.0, 0.0, 42.0]], "atoms_Å": ["Ru -6.74 -0.78 1.00 held", "Ru -5.39 -1.56 3.13 held", "Ru -6.73 -0.79 5.27", "Ru -5.42 -1.55 7.36", "Ru -8.09 1.56 1.00 held", "Ru -6.74 0.78 3.13 held", "Ru -8.07 1.56 5.26", "Ru -6.77 0.81 7.39", "Ru -4.05 -0.78 1.00 held", "Ru -2.70 -1.56 3.13 held", "Ru -4.04 -0.79 5.25", "Ru -2.65 -1.54 7.37", "Ru -5.39 -3.11 1.00 held", "Ru -4.05 0.78 3.13 held", "Ru -5.38 -3.12 5.24", "Ru -4.02 0.72 7.39", "Ru -1.35 -0.78 1.00 held", "Ru 0.00 -1.56 3.13 held", "Ru -1.34 -0.79 5.25", "Ru -0.02 -1.52 7.35", "Ru -2.70 -3.11 1.00 held", "Ru -1.35 -3.89 3.13 held", "Ru -2.69 -3.13 5.28", "Ru -1.44 -3.92 7.38", "Ru 0.00 -3.11 1.00 held", "Ru -8.09 -1.56 3.13 held", "Ru 0.02 -3.13 5.24", "Ru -8.07 -1.57 7.44", "C -5.25 -3.22 8.72", "C -6.31 -2.47 9.13", "C -6.73 -1.97 10.47", "C -5.55 -1.34 11.24", "C -6.00 -0.61 12.50", "C -4.83 -0.04 13.31", "C -5.28 0.80 14.50", "C -4.11 1.31 15.35", "C -4.55 2.20 16.51", "C -3.39 2.66 17.39", "C -3.83 3.55 18.56", "C -2.68 3.99 19.46", "C -3.12 4.87 20.63", "C -1.96 5.29 21.53", "H -7.54 -1.23 10.36", "H -7.16 -2.81 11.05", "H -4.82 -2.13 11.49", "H -5.04 -0.63 10.56", "H -6.69 0.21 12.22", "H -6.60 -1.29 13.14", "H -4.19 -0.87 13.66", "H -4.20 0.57 12.64", "H -5.87 1.66 14.14", "H -5.96 0.21 15.14", "H -3.54 0.44 15.74", "H -3.40 1.87 14.71", "H -5.29 1.65 17.14", "H -5.09 3.08 16.12", "H -2.65 3.21 16.77", "H -2.86 1.78 17.79", "H -4.59 3.01 19.17", "H -4.36 4.44 18.16", "H -2.16 3.10 19.85", "H -1.93 4.54 18.85", "H -3.87 4.32 21.23", "H -3.64 5.76 20.24", "H -1.47 4.41 21.97", "H -1.20 5.85 20.96", "H -2.30 5.94 22.36", "C 0.01 -3.13 8.64", "C -1.15 -2.46 9.01", "C -1.67 -2.11 10.38", "C -0.60 -1.38 11.19", "C -1.04 -1.02 12.61", "C 0.05 -0.26 13.37", "C -0.32 0.11 14.81", "C 0.77 0.91 15.51", "C 0.43 1.30 16.95", "C 1.51 2.14 17.62", "C 1.16 2.54 19.06", "C 2.23 3.39 19.73", "C 1.87 3.81 21.16", "C 2.96 4.64 21.83", "H -2.59 -1.49 10.30", "H -1.97 -3.05 10.89", "H 0.30 -2.01 11.23", "H -0.31 -0.46 10.64", "H -1.96 -0.40 12.57", "H -1.31 -1.94 13.17", "H 0.98 -0.86 13.37", "H 0.29 0.67 12.81", "H -1.26 0.69 14.81", "H -0.53 -0.82 15.38", "H 1.72 0.33 15.50", "H 0.98 1.83 14.93", "H 0.25 0.38 17.54", "H -0.53 1.85 16.96", "H 1.69 3.05 17.02", "H 2.47 1.58 17.62", "H 0.98 1.63 19.66", "H 0.20 3.09 19.06", "H 3.19 2.83 19.74", "H 2.42 4.30 19.12", "H 1.67 2.90 21.76", "H 0.92 4.37 21.14", "H 3.90 4.08 21.91", "H 3.17 5.56 21.25", "H 2.67 4.95 22.85"]}, "run_times": ["rev-vdW-DF2 relaxation of a molecule in VASP, with the learned potential PET-MAD-S choosing the steps (40 atoms): 304 s on 32 vCPUs (Intel Xeon).", "single points of a molecule in VASP, in rev-vdW-DF2, optB88-vdW, BEEF-vdW (40 atoms): 408 s on 32 vCPUs (AMD EPYC).", "single points of a molecule in VASP, in r²SCAN+rVV10 (40 atoms): 608 s on 32 vCPUs (AMD EPYC).", "rev-vdW-DF2 relaxation of a molecule in VASP, with the learned potential PET-MAD-S choosing the steps (2 atoms): 160 s on 8 vCPUs (AMD EPYC).", "single points of a molecule in VASP, in rev-vdW-DF2, optB88-vdW, BEEF-vdW (2 atoms): 206 s on 8 vCPUs (AMD EPYC).", "single points of a molecule in VASP, in r²SCAN+rVV10 (2 atoms): 183 s on 8 vCPUs (AMD EPYC).", "search over packings with the learned potential PET-MAD-S and D3, 2 runs (51 to 55 atoms): 197 to 231 s each on 16 vCPUs (AMD EPYC, Intel Xeon).", "rev-vdW-DF2 relaxation in VASP, with the learned potential PET-MAD-S choosing the steps, 9 runs (51 to 106 atoms): 991 to 5,949 s each on 32 vCPUs (AMD EPYC, Intel Xeon).", "rev-vdW-DF2 relaxation in VASP, with the learned potential PET-MAD-S choosing the steps, 7 runs (12 to 28 atoms): 815 to 3,980 s each on 16 vCPUs (AMD EPYC).", "single points in VASP, in rev-vdW-DF2, optB88-vdW, BEEF-vdW, 4 runs (51 to 106 atoms): 1,970 to 6,822 s each on 32 vCPUs (AMD EPYC, Intel Xeon).", "single points in VASP, in r²SCAN+rVV10, 6 runs (12 to 106 atoms): 1,396 to 13,826 s each on 32 vCPUs (AMD EPYC, Intel Xeon).", "single points in VASP, in rev-vdW-DF2, with spin, 3 runs (51 to 106 atoms): 884 to 1,328 s each on 32 vCPUs (AMD EPYC, Intel Xeon).", "single points in VASP, in rev-vdW-DF2, optB88-vdW, BEEF-vdW, 4 runs (12 to 28 atoms): 1,939 to 6,233 s each on 16 vCPUs (AMD EPYC).", "search over packings with the learned potential PET-MAD-S and D3 (106 atoms): 735 s on 32 vCPUs (AMD EPYC)."]}